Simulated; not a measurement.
{"property": "binding of a point defect to a dislocation", "host": "Mo", "host_structure": "bcc", "dislocation": "⟨100⟩ edge dislocation", "burgers_vector": "⟨100⟩, 3.13 Å long", "line": "⟨011⟩", "glide_plane": "{011}", "defect": "Ti in place of Mo", "series": ["Substitutes for Mo, and its vacancy, at the ⟨100⟩ edge dislocation in Mo, by defect", "Ti in place of Mo at the dislocations of Mo, by dislocation", "Substitutional Ti at the ⟨100⟩ edge dislocation in bcc elements, by host"], "definition": "The defect's energy in the perfect crystal less that at its best place found at the core, each over the same cell without it, so that a positive value means attraction. The defect is defined by the atoms added and removed, and may take any shape.", "cell": "A periodic cell of 588 atoms, 8.9 Å long along the line, has two straight dislocations of opposite sign. Each lies 20 Å from the nearest other, and the cell was strained to cancel its mean normal stresses across the line, which leaves shear stresses of up to 0.5 GPa. One dislocation takes the defect.", "method": "Plane-wave PAW DFT in our DFT code, at 0 K, with no vibrations or spin–orbit coupling. Every run has a cutoff of 330 eV (the middle of its fade, and below the program's default for many elements) and Gaussian smearing of 0.25 eV. PBEsol relaxed the structures, at its own lattice. The values in r²SCAN and RPBE are single points on those, scaled to each one's own volume. Each supercell's energy follows our DFT code's search for lower electronic states, magnetic ones included. The reference is a perfect supercell of 252 atoms with the same length along the line. Forces are under 0.02 eV/Å, with the atoms over 11 Å across the line from the defect held, on a 1×1×2 k-mesh that is shifted by a quarter step. Half-shifted meshes of 2×2×7 and 3×3×7 in the two cells, run from the same moments with no new search, change PBEsol's binding by +0.06 eV, which is added to each method's value. They also decide between places within 0.08 eV.", "search": "At the core the learned potential PET-MAD made 47 relaxations, from unlike sites and from random leaps. DFT relaxed 4 structures: the lowest of those and some sites picked for their strain or bonding. The perfect crystal was searched likewise, with 1 in DFT.", "known_errors": "This kind of calculation narrowly missed its check against measurements. r²SCAN gave 9 of 13 bindings within a factor of 1.5 (median error 18%), while H in Al, N in Fe, O in Ta and Ag in Al were 36 to 70% too weak. Differences between like cases had 13 of 16 signs right, but a median error of 53%, where 50% was allowed. That covers only the hosts Al, Fe, Ni, Cu, Ag, Ta and W. In a test with embedded-atom potentials, this cell bound a vacancy 3% more strongly in W and 0% more strongly in Fe than a cell over twice as wide. In 5 DFT repeats, a line at least half as long again changed the binding by 0.015 eV (3%) on average. In 11 random cases, a search twice as wide and from another seed changed none by over 0.03 eV (3%). On nine bindings in Al, Cu, Mo and W, eight of them in smaller cells, r²SCAN in VASP differed by 0.012 eV (2%) on average, and by at most 0.035 eV (9%). On 27 in Al, Nb and Ta it differed by 0.029 eV (4%) on average, and most for Fe, whose moments differed too: by 0.12 eV (14%) in Ta, and by 0.23 eV in Nb, where our DFT code found no binding. In 58 tests of r²SCAN, PBEsol and RPBE on small cells, these settings gave forces within 0.5% of those at 600 eV with the default cores.", "binding_energy_eV": {"PBEsol": 0.04, "r²SCAN": 0.05, "RPBE": 0.06}, "agreement": "All find attraction. They span 0.02 eV, or 40% of their mean size.", "by_place": {"about": "PBEsol's binding at each unlike place that it relaxed, on the relaxations' mesh, plus the finer meshes' change of the best place's binding. So the other rows can be 0.1 eV off.", "columns": ["x from the core's middle (Å)", "y", "the clean site's volume (% over the crystal's)", "nearest atoms", "binding (eV)"], "rows": [[1.2, 1.0, 23.7, "8 Mo at 2.51–3.13 Å", 0.04], [3.9, -14.6, -0.3, "14 Mo at 2.70–3.13 Å", -0.01, "between the dislocations"], [0.7, -1.4, -6.2, "11 Mo at 2.53–3.07 Å", -0.16]]}, "structures_in_PBEsol": {"about": "Of the main states. Atoms are given in Å from the guest, with z along the line, and at the core y normal to {011}. The crystal's nearest neighbours are 2.71 Å apart. A Löwdin charge depends on its basis, and suits only a comparison of the two places.", "clean_core": {"atoms_unlike_the_crystal's_by_common_neighbour_analysis_in_4.43_ang_of_line": {"other": 12}}, "at_the_core": {"ang_from_the_core's_middle": 1.6, "side": "away from the extra half-plane (stretched)", "clean_site's_Voronoi_volume_percent_over_the_crystal's": 23.7, "nearest_atoms": "8 Mo at 2.51–3.13 Å", "ang_off_its_site": 0.19, "host_atoms_that_moved_over_0.3_bonds": 0, "Lowdin_charge_e": 0.36, "moment_added_to_the_cell_muB": 0.0, "atoms": ["Ti 0.00 0.00 0.00", "Mo -0.49 -2.46 0.00", "Mo 1.41 2.23 0.00", "Mo 1.85 0.14 2.24", "Mo 1.86 0.14 -2.24", "Mo -2.03 2.17 0.00", "Mo -0.32 2.13 2.20", "Mo -0.32 2.13 -2.20", "Mo 2.34 -2.08 0.00", "Mo 0.90 -2.19 2.21", "Mo 0.90 -2.19 -2.21", "Mo 3.43 0.23 0.00", "Mo -2.70 0.27 2.23", "Mo -2.70 0.27 -2.24", "Mo -1.85 -2.16 2.21", "Mo -1.85 -2.16 -2.21", "Mo -3.23 -2.00 0.00"]}, "in_the_perfect_crystal": {"nearest_atoms": "14 Mo at 2.72–3.12 Å", "ang_off_its_site": 0.0, "host_atoms_that_moved_over_0.3_bonds": 0, "Lowdin_charge_e": 0.28, "moment_added_to_the_cell_muB": 0.0, "atoms": ["Ti 0.00 0.00 0.00", "Mo 1.57 2.22 0.00", "Mo -1.57 -2.22 0.00", "Mo 1.57 0.00 2.22", "Mo -1.57 0.00 -2.22", "Mo 1.57 -2.22 0.00", "Mo -1.57 2.22 0.00", "Mo 1.57 0.00 -2.22", "Mo -1.57 0.00 2.22", "Mo 0.00 -2.21 -2.21", "Mo 0.00 2.21 2.21", "Mo -3.12 0.00 0.00", "Mo 3.12 0.00 0.00", "Mo 0.00 2.21 -2.21", "Mo 0.00 -2.21 2.21"]}}, "run_times": ["PBEsol relaxation of the host alone in the dipole's cell, with a search for lower electronic states, in our DFT code (588 atoms): 166 s on one H200.", "a search of a defect's sites and shapes, with the learned potential PET-MAD, 2 runs (252 to 588 atoms): 98 to 183 s each on 16 vCPUs (AMD EPYC).", "PBEsol relaxation of the defect in the dipole's cell, with a search for lower electronic states, in our DFT code, 4 runs (588 atoms): 164 to 197 s each on one H100.", "PBEsol single point of the host alone in the dipole's cell, on a finer mesh, in our DFT code (588 atoms): 70 s on one H200.", "PBEsol single point of the defect in the dipole's cell, on a finer mesh, in our DFT code (588 atoms): 77 s on one H100.", "r²SCAN single point of the defect in the dipole's cell, with a search for lower electronic states, in our DFT code (588 atoms): 290 s on one H100.", "r²SCAN single point of the host alone in the dipole's cell, with a search for lower electronic states, in our DFT code (588 atoms): 254 s on one H200.", "RPBE single point of the defect in the dipole's cell, with a search for lower electronic states, in our DFT code (588 atoms): 150 s on one H100.", "RPBE single point of the host alone in the dipole's cell, with a search for lower electronic states, in our DFT code (588 atoms): 136 s on one H200.", "PBEsol relaxation of the host alone in the perfect supercell, with a search for lower electronic states, in our DFT code (252 atoms): 1,207 s on 16 vCPUs (AMD EPYC).", "PBEsol relaxation of the defect in the perfect supercell, with a search for lower electronic states, in our DFT code (252 atoms): 4,667 s on 16 vCPUs (Intel Xeon).", "PBEsol single point of the host alone in the perfect supercell, on a finer mesh, in our DFT code (252 atoms): 23 s on one H200.", "PBEsol single point of the defect in the perfect supercell, on a finer mesh, in our DFT code (252 atoms): 28 s on one H100.", "r²SCAN single point of the defect in the perfect supercell, with a search for lower electronic states, in our DFT code (252 atoms): 56 s on one H100.", "r²SCAN single point of the host alone in the perfect supercell, with a search for lower electronic states, in our DFT code (252 atoms): 2,073 s on 16 vCPUs (AMD EPYC).", "RPBE single point of the defect in the perfect supercell, with a search for lower electronic states, in our DFT code (252 atoms): 33 s on one H100.", "RPBE single point of the host alone in the perfect supercell, with a search for lower electronic states, in our DFT code (252 atoms): 1,298 s on 16 vCPUs (AMD EPYC)."]}